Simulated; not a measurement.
{"formula": "Y4Ge3Si", "space_group": "Pmm2", "property": "plasma frequency and Fermi velocity", "method": {"name": "r²SCAN", "program": "The DFT code and BoltzTraP2 26.3.1", "known_error": "In our tests on 28 metals, its plasma frequencies missed the measured ones by 13% in the median and were mostly too high, most of all in the magnets Fe and FeSn, at 1.7 and 2.6 times the measured."}, "notes": ["BoltzTraP2 interpolated the bands from 504 irreducible k-points. The sums over the Fermi surface are at 300 K, without spin–orbit coupling. The plasma frequency is Drude's, unscreened. All electrons are taken to have one mean free path λ, which isn't calculated. Correlations that make electrons heavier are left out."], "values": {"plasma_frequency_eV": 3.78, "rms_fermi_velocity_1e5_m_per_s": 5.28, "resistivity_times_mean_free_path_1e-16_ohm_m2": 18.6, "lowest_plasma_frequency_eV": 1.83, "highest_plasma_frequency_eV": 5.6, "resistivity_times_mean_free_path_along_best_axis_1e-16_ohm_m2": 8.32, "resistivity_times_mean_free_path_along_worst_axis_1e-16_ohm_m2": 76.4}, "structure": {"cell": {"a": 3.918, "b": 4.293, "c": 10.683}, "sites": [["Y", "1a", 0, 0, 0], ["Y", "1b", 0, 0.5, 0.4993], ["Y", "1c", 0.5, 0, 0.2762], ["Y", "1d", 0.5, 0.5, 0.7795], ["Ge", "1a", 0, 0, 0.7223], ["Ge", "1b", 0, 0.5, 0.2184], ["Ge", "1c", 0.5, 0, 0.5539], ["Si", "1d", 0.5, 0.5, 0.0582]], "relaxed_in": "r²SCAN", "starting_structure": "a guess, made by putting other elements into another crystal's structure, and relaxing or resizing it with learned potentials"}, "ground_state": {"method": "r²SCAN", "program": "dft", "energy_above_hull_meV_per_atom": 5, "magnetic_order": "none"}, "notes_on_the_results": {"notes": ["The plasma frequency is 5.60 eV along a, 2.88 along c and 1.83 along b, with a root mean square of 3.78. On their own k-mesh, these sums have 0.44 states per eV and atom at the Fermi level.", "The resistivity times λ is 8.32 × 10⁻¹⁶ Ω m² along a, 35.7 along c and 76.4 along b, with a harmonic mean of 18.6."]}, "run_times": {"this_property": ["r²SCAN single point with band energies (8 atoms, 252 k-points, bands at 90 k-points): 24 s on 4 vCPUs (AMD EPYC).", "r²SCAN single point with band energies, 4 runs (8 atoms, 252 k-points): from 11 s (bands at 210 k-points) to 16 s (bands at 320 k-points) on 16 vCPUs (AMD EPYC), summing to 55 s.", "BoltzTraP2, band interpolation and Boltzmann transport, 3 runs (8 atoms, 5 bands): from 3 s (90 irreducible k-points) to 5 s (504 irreducible k-points) on 4 vCPUs (AMD EPYC), summing to 12 s.", "Together these used 17 vCPU-minutes."]}}